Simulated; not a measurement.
{"material": "Pm-3n V₃Sn(111) on R3m InSe(0001)", "family": "metals on semiconductors and insulators", "design": {"substrate": "InSe R3m", "film": "V3Sn", "fit": 1}, "method": "One abrupt interface between two stoichiometric slabs in vacuum, at 0 K, with the film strained to the substrate. Indices are on the axes of each space group's standard setting. Each crystal was relaxed beforehand in r²SCAN+rVV10 in VASP. The learned potential PET-MAD ranked its faces and endings, and with D3 chose the arrangement, and but for magnetic metals and some other magnets set the film's thinning and inner displacements and each slab's far face, which DFT holds as they are. r²SCAN+rVV10 in our DFT code (PAW, 480 eV, dipole correction) relaxed up to 6 Å on each side of the interface, and the same atoms of each slab alone, for up to three pairs of endings. The values are those of the pair with the highest work of separation less the cost of its two cuts, which is the potential's less what the bare slabs gain in DFT. Band edges are those of the unstrained bulk crystals in HSE06, plus any spin–orbit shift from r²SCAN in VASP, lined up by the atoms' potentials in each slab's middle, and followed to the interface along any field there.", "check_against_measurements": {"summary": "The barriers were compared with published measurements on 249 pairs, whatever face was measured and with a pair's two barriers related by its measured gap, and were 0.45 eV off for electrons and 0.53 for holes (root mean square), with the largest misses on wide gaps. Their differences between two substrates under one metal beat predicting none, though for electrons only narrowly without the gaps of over 5 eV, but those between two metals on one substrate didn't: they were 0.44 eV off against 0.38, though 70% of those measured at 0.2 eV or more had the right sign. The works were compared with those of 62 pairs, mostly from liquid drops on ceramics or glass and then raised by 28% (the median by which the solid metals' calculated surface energies exceed their liquids' measured surface tensions), and were 0.76 J/m² too high on average, most of all on nitrides, SiC and diamond, and their differences were worse than predicting none (1.04 against 0.54 J/m²). The dipole is unchecked. Where two metals' barriers were calculated to differ by 0.65 eV or more, the measured difference was typically a third of that, so a ranking of metals is the calculation's, and may not hold in real contacts. The 25 electron barriers that were calculated at 0.6 eV or less, with 1.5 eV or more for holes, were 0.5 eV too low on average. About a fifth of the library was added after this comparison: most of its magnets, ordered alloys and semimetals, every crystal of over 24 atoms, and those with Pr, Nd or a noble gas. Eleven electron barriers with those metals, seven of them Cr's, were then 0.77 eV off, or 0.43 without Cr on BN, which was 2.2 eV too low. Three more were stopped unfinished.", "properties": {"electron barrier": {"bar": "missed, with an error in a change of substrate of 0.63 eV, against a bar of 0.40 and 1.31 for predicting no change", "least_change_taken_as_resolved": "0.65 eV"}, "hole barrier": {"bar": "missed, with an error in a change of substrate of 0.80 eV, against a bar of 0.40 and 1.71 for predicting no change", "least_change_taken_as_resolved": "0.8 eV"}}, "failed": {"a barrier's change between two metals on one substrate": "an error of 0.44 eV, against a bar of 0.40 and 0.38 for predicting no change", "work of separation": "an error in a change of 1.04 J/m², against a bar of 0.45 and 0.54 for predicting no change"}}, "known_limit": "Against measurements of liquid metals on crystals with a gap, this method's works of separation did worse than predicting no change. They are those of ideal, clean faces, and can be many times the measured ones, above all on diamond, SiC and nitrides. Our DFT code often warns that a k-mesh, which is shifted off Γ, lacks the crystal's symmetry. For 107 bulk crystals with that warning, the HSE06 gaps were within 0.1 eV of VASP's. Its effect on the slabs is untested.", "warnings": ["Nothing tests how far the two crystals would react in time, or whether this interface could be grown. Other faces, endings or oxygen contents can give very different values."], "caution": "Some of these results are doubtful; see the notes after them.", "substrate": {"formula": "InSe", "space_group": "R3m", "lattice_lengths_A": [4.022, 4.022, 25.297], "face": "(0001)", "cells_in_the_ending": 1, "outer_planes_before_relaxing": "Se, In at 1.3 Å", "on_the_relaxed_bare_face": "each element's outermost atom lies at a depth of 0.0 Å for Se and 1.3 Å for In", "hse06_gap_eV": 1.12, "r2scan_rvv10_gap_without_spin_orbit_coupling_eV": 0.8, "spin_orbit_coupling_included": true, "bare_ionisation_energy_eV": 5.68, "bare_electron_affinity_eV": 4.55}, "film": {"formula": "V3Sn", "space_group": "Pm-3n", "lattice_lengths_A": [4.928, 4.928, 4.928], "face": "(111)", "cells_in_the_ending": 1, "outer_planes_before_relaxing": "V₃, Sn at 0.7 Å, V₃ at 1.4 Å, Sn at 2.1 Å", "on_the_relaxed_bare_face": "each element's outermost atom lies at a depth of 0.0 Å for V and 0.3 Å for Sn", "note": "The lattice lengths are the unstrained crystal's, and the bare levels the strained film's.", "bare_work_function_eV": 4.03}, "fit": "1 cell of V₃Sn(111) on 3 of InSe(0001), with [1-10] along [10-10], in 42.0 Å² and 72 atoms; the film is strained by +0.0% and +0.0% in the plane and +0.2% along its normal", "values": {"electron_barrier_eV": 0.68, "hole_barrier_eV": 0.44, "work_of_separation_J_per_m2": 1.93, "shortest_distance_across_A": 2.39, "interface_dipole_eV": -1.21}, "standard_errors": {}, "definitions": {"electron_barrier_eV": "The substrate's conduction edge less the Fermi level.", "hole_barrier_eV": "The Fermi level less the substrate's valence edge.", "work_of_separation_J_per_m2": "The energy to part the interface into two relaxed slabs, with the film still strained.", "shortest_distance_across_A": "The shortest distance between an atom of the substrate and one of the film.", "interface_dipole_eV": "How far joining raises the film's levels against the substrate's, from where a common vacuum level puts them."}, "search": ["the learned potential PET-MAD, with D3's dispersion, relaxed 32 placings of 2 pairs of endings, and has a work of separation of 2.02 J/m² for this one", "InSe ends, before relaxing and in one cell of its face, in Se, In at 1.3 Å", "V₃Sn ends, before relaxing and in one cell of its face, in V₃, Sn at 0.7 Å, V₃ at 1.4 Å, Sn at 2.1 Å"], "other_endings": ["in the same DFT with V₃Sn ending in Sn, V₃ at 0.7 Å, Sn at 1.4 Å, V₃ at 2.1 Å, which ranks 1.20 J/m² behind: electron barrier −0.22 eV, hole barrier 1.34 eV, dipole +0.04 eV and work of separation 0.84 J/m², with a bare work function of 4.37 eV for V₃Sn and V–Se nearest across (its joined cell's furthest atom, of Sn, moved 0.27 Å; less sure, for charge in r²SCAN's own bands and a negative barrier)"], "bonding": "shortest distance across 2.39 Å (V–Se, the film's atom first); contacts within 1.17 times their covalent radii and 0.7 Å of both atoms' shortest: V–Se 23.8 per nm² at 2.39–3.03 Å, V–In 4.8 per nm² at 3.06–3.21 Å", "structure": {"cell_A": [[0.0, 6.966, 0.0], [-6.033, -3.483, 0.0], [0.0, 0.0, 50.4]], "symbols": "Se In In Se Se In In Se Se In In Se Se In In Se Se In In Se Se In In Se Se In In Se Se In In Se Se In In Se Sn V V V Sn V V V Sn V V V Sn V V V Sn V V V Sn V V V Sn V V V Sn V V V Sn V V V", "substrate_atoms": 36, "positions_from_the_learned_potential_A": [[-2.01, 3.49, 7.21], [-4.02, 2.33, 8.48], [-4.02, 2.32, 11.28], [-0.0, 0.0, 12.55], [-4.02, 2.32, 15.66], [-2.01, 1.16, 16.92], [-2.01, 1.16, 19.71], [-4.02, 2.32, 20.98], [-2.01, 1.16, 24.09], [-4.03, 0.02, 25.34], [-0.55, -0.12, 27.97], [-1.09, 0.69, 30.77], [-4.02, 0.01, 7.21], [-6.03, -1.15, 8.48], [-0.0, 2.32, 11.28], [-2.01, 3.48, 12.55], [-0.0, 2.32, 15.66], [-4.02, -2.32, 16.92], [-4.02, -2.32, 19.71], [0.0, 2.32, 20.98], [-4.02, -2.32, 24.09], [-6.02, 3.47, 25.26], [-2.48, 3.08, 28.45], [-4.51, -2.11, 28.78], [-6.03, -3.48, 7.21], [-2.01, -1.15, 8.48], [-2.01, -1.16, 11.28], [-4.02, 0.0, 12.55], [-2.01, -1.16, 15.66], [-6.03, 1.16, 16.92], [0.0, 4.64, 19.71], [-2.01, -1.16, 20.98], [-0.0, 4.64, 24.09], [-2.02, 3.47, 25.49], [-3.41, 0.25, 28.08], [-5.93, 0.95, 29.16], [-1.08, 0.7, 43.19], [-1.68, 5.01, 42.17], [-4.51, -1.99, 42.17], [-3.07, 2.54, 42.16], [-5.1, 0.69, 41.79], [-2.55, -0.28, 41.0], [-5.53, 3.4, 41.01], [-1.19, 2.46, 41.0], [-3.09, 4.18, 40.02], [-3.6, 1.52, 39.57], [-0.53, 5.06, 39.57], [-5.13, -1.01, 39.57], [-1.07, 0.7, 38.86], [-4.64, 3.27, 38.06], [-1.52, 3.29, 38.06], [-3.09, -0.98, 38.06], [-5.09, 0.7, 37.42], [-5.6, -1.92, 36.71], [-2.58, 1.57, 36.71], [-1.07, 5.92, 36.71], [-3.08, 4.18, 36.0], [-0.59, 3.28, 35.31], [-3.57, -0.2, 35.34], [-5.09, 2.49, 35.32], [-1.09, 0.68, 34.58], [-1.59, 5.02, 33.85], [-4.59, -1.92, 33.86], [-3.03, 2.47, 33.88], [-5.03, 0.71, 33.27], [-2.65, -0.2, 32.43], [-5.6, 3.26, 32.53], [-0.97, 2.49, 32.5], [-3.14, 4.1, 31.67], [-3.7, 1.43, 30.88], [-0.65, 5.02, 31.35], [-4.86, -0.72, 30.94]], "relaxed_positions_A": [[-2.01, 3.49, 7.21], [-4.02, 2.33, 8.48], [-4.02, 2.32, 11.28], [0.0, 0.0, 12.55], [-4.02, 2.32, 15.66], [-2.01, 1.16, 16.92], [-2.01, 1.16, 19.71], [-4.02, 2.32, 20.98], [-2.01, 1.16, 24.09], [-4.02, 0.03, 25.36], [-0.57, -0.17, 27.94], [-1.14, 0.69, 30.75], [-4.02, 0.01, 7.21], [-6.03, -1.15, 8.48], [0.0, 2.32, 11.28], [-2.01, 3.48, 12.55], [0.0, 2.32, 15.66], [-4.02, -2.32, 16.92], [-4.02, -2.32, 19.71], [0.0, 2.32, 20.98], [-4.02, -2.32, 24.09], [-6.02, 3.48, 25.23], [-2.51, 3.09, 28.47], [-4.54, -2.11, 28.72], [-6.03, -3.48, 7.21], [-2.01, -1.15, 8.48], [-2.01, -1.16, 11.28], [-4.02, 0.0, 12.55], [-2.01, -1.16, 15.66], [-6.03, 1.16, 16.92], [0.0, 4.64, 19.71], [-2.01, -1.16, 20.98], [0.0, 4.64, 24.09], [-2.01, 3.46, 25.51], [-3.42, 0.26, 28.11], [-5.96, 0.92, 29.15], [-1.11, 0.7, 43.18], [-1.71, 5.01, 42.16], [-4.54, -1.99, 42.17], [-3.1, 2.54, 42.16], [-5.13, 0.7, 41.79], [-2.58, -0.28, 41.0], [-5.56, 3.4, 41.01], [-1.22, 2.46, 41.0], [-3.12, 4.18, 40.02], [-3.63, 1.52, 39.57], [-0.55, 5.06, 39.57], [-5.16, -1.01, 39.57], [-1.1, 0.7, 38.85], [-4.67, 3.28, 38.06], [-1.55, 3.29, 38.06], [-3.12, -0.98, 38.05], [-5.12, 0.7, 37.42], [-5.63, -1.92, 36.71], [-2.61, 1.57, 36.71], [-1.1, 5.92, 36.71], [-3.11, 4.18, 35.99], [-0.63, 3.27, 35.3], [-3.59, -0.2, 35.32], [-5.11, 2.49, 35.29], [-1.13, 0.68, 34.56], [-1.6, 5.02, 33.84], [-4.64, -1.94, 33.86], [-3.08, 2.45, 33.89], [-5.07, 0.7, 33.26], [-2.7, -0.22, 32.4], [-5.64, 3.24, 32.51], [-0.99, 2.49, 32.46], [-3.18, 4.08, 31.68], [-3.75, 1.44, 30.92], [-0.69, 5.01, 31.33], [-4.9, -0.8, 30.94]], "largest_force_eV_per_A": 0.035}, "notes_on_the_results": {"warnings": ["The joined cell has rearranged, moving an atom of Se in InSe by 1.7 Å, and another search could end elsewhere.", "The crystals have begun to react or mix, and the values include that. These atoms have lost at least half of their shortest bonds to their own crystal, and are bonded to the other: 1 Se of InSe (from In to V)."]}, "run_times": ["structure search with the learned potential PET-MAD and D3 (72 atoms): 166 s on 16 vCPUs (AMD EPYC).", "r²SCAN+rVV10 potentials and edges of a bulk crystal in our DFT code (4 atoms): 8 s on 16 vCPUs (Intel Xeon).", "HSE06 band edges of a bulk crystal in our DFT code (4 atoms): 13 s on 16 vCPUs (AMD EPYC).", "r²SCAN+rVV10 relaxation of a slab in our DFT code, 5 runs (36 to 72 atoms): 29 to 368 s each on 16 vCPUs (AMD EPYC).", "r²SCAN+rVV10 single point of a slab in our DFT code, 5 runs (36 to 72 atoms): 52 to 298 s each on 16 vCPUs (AMD EPYC, Intel Xeon)."]}